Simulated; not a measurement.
{"reaction": "Ir(hfac)(CO)2 + SiH2Cl2 → IrH(SiHCl2)(hfac)(CO)2", "what": "Oxidative addition in the gas: the metal inserts into the Si–H bond of SiH2Cl2.", "abbreviations": {"hfac": "hexafluoroacetylacetonate, C5HO2F6"}, "about": "One reaction of two uncharged molecules in the gas. The first is a precursor for atomic layer or chemical vapour deposition, a fragment of one or the product of its earlier exchanges, and the other a co-reactant, etchant, by-product or radical that it may meet. Such reactions run where doses overlap, and are only analogues of those on a surface. The reaction was listed by rule, so the same pair may react faster in another way, and its molecules may never have been made. Each is taken as a monomer, though some, such as BH3 and many of Al's, dimerise. Formulas show which atoms are joined, and no multiple bonds.", "method": {"program": "PySCF 2.15.1, in Gaussian basis sets with density fitting. Elements beyond Kr have scalar-relativistic core potentials, and lighter ones no relativity.", "search": "The learned potential OrbMol-v2 searched each molecule's shapes, conformers and spins. It sought the path from random guesses with the bonds half made, and by drawing the free molecules together, and followed each saddle down on both sides. Isomers of one complex are taken to interconvert freely.", "structures": "The lowest few forms of each molecule and the lowest path's saddles were relaxed in ωB97X-D3(BJ), in def2-TZVP with def2-SVP on C and H. So were that path's intermediates, and the reactants' complex and the deepest one where the potential binds them by over 34 kJ/mol, in one whole spin. That functional also gave the harmonic vibrations (by finite differences), the dipoles, the Mayer bond orders and the Hirshfeld charges, whose free atoms are spherical, spin-restricted Hartree–Fock ones.", "energies": "Single points on those structures in def2-TZVPD, with no counterpoise correction. ωB97M-V is the main method, and each molecule has the spin that is lowest in it. Open shells are unrestricted, and so is a singlet saddle, pair's complex or molecule with a partly filled d shell, where ωB97X-D3(BJ) finds that lower. Those states were tested for stability only in that functional, from which the others start. The d⁰ molecules of Cr, Ru and Os were tested too, unless a doubt says otherwise, but are taken as open shells only where all four functionals prefer that by 8 kJ/mol or more, since exact exchange favours it. Other singlet molecules are restricted and untested. r²SCAN has no exact exchange, and usually puts barriers too low. Spin–orbit coupling is left out, but for the levels of free O, OH and halogen atoms, which are from separate first-order PBE0 runs in our DFT code.", "thermal_terms": "Ideal gases at 1 bar, of rigid rotors with unscaled harmonic vibrations, each in one conformer. The entropy of modes under about 100 cm⁻¹ is damped by Grimme's formula. All the methods share these terms.", "rates": "Transition-state theory from the free reactants over each saddle, with Eckart's tunnelling. That is in series with their meeting, as hard spheres 5 Å across, and with the products' parting, by detailed balance with such a meeting (or for a single product, with its falling apart at kT/h). They're forward rates, in the limit of high pressure, with any complex in a steady state. An error of 10 kJ/mol changes one eightfold at 300 °C. The shared entropies' error can be tenfold too, and isn't in the spread."}, "known_errors": ["Against measurements on small molecules, ωB97M-V missed three of our five marks. Its reaction enthalpies are off by 7 kJ/mol on average (8%) in 27 cases with no transition metal, which passed, and by 20 (24%) in 14 with one, which missed. Its 16 rates of abstraction are off threefold on average, which passed. Its 12 other rates are off twentyfold, and their changes between like cases by 106%, which missed. The worst are its only two of transition metals: Ti(NMe2)4 with NH3 is ten million times too slow, for no known reason, and Fe(CO)4 with H2, which changes spin, 20,000 times too fast. Its 20 activation energies are off by 7 kJ/mol (42%), which missed. In that order CCSD(T), which lacks that Ti case, is off by 6%, 16%, elevenfold, eightfold and 21%. Four more cases have no calculated rate. Nearly all the rates are of silanes and germanes, and none is of Mo, W, Ru, Rh or Ir, nor of an exchange between centres, a silylation, an addition to an oxo or a transfer of O.", "In 47 random cases with a rate, most of them small, a separate search from other random starts gave one over ten times higher in 1 (2%), by 300,000 times, and over ten times lower in 2.", "DFT refines only the potential's lowest saddle for a stage, unless that fails. "], "molecules": {"Ir(hfac)(CO)2": {"spin": "singlet", "charges_e": ["Ir +0.10"], "dipole_D": 0.32, "symmetry_number": 2}, "SiH2Cl2": {"spin": "singlet", "reacting_bonds": ["Si–H 1.47 Å, order 0.94"], "charges_e": ["Si +0.35"], "dipole_D": 1.23, "symmetry_number": 2}, "IrH(SiHCl2)(hfac)(CO)2": {"spin": "singlet", "reacting_bonds": ["Ir–Si 2.32 Å, order 0.95", "Ir–H 1.60 Å, order 0.82"], "charges_e": ["Ir +0.13"], "dipole_D": 2.07, "symmetry_number": 1}}, "the_parted_bond_in_the_product": "Si–H 2.62 Å, order 0.08", "reaction_enthalpy_at_298_K_kJ_mol": {"ωB97M-V": -64.6, "PW6B95-D3(BJ)": -43.5, "PBE0-D3(BJ)": -54.8, "r²SCAN-D4": -53.4, "range": "21.1 kJ/mol, 39% of their mean size", "signs": "agree"}, "of_which_zero_point_kJ_mol": 2.4, "reaction_entropy_at_298_K_J_mol_K": -160.9, "ωB97M-V_reaction_free_energy_at_1_bar_kJ_mol": {"100 °C": -3.6, "200 °C": 13.7, "300 °C": 30.9, "400 °C": 48.1}, "paths": [{"whole_spin": "singlet", "tries": 176, "path": "The lowest found. A lower one may exist.", "stages": [{"saddle_between": "the reactants' complex and the product, by descents on the potential, whose saddle is like this one", "imaginary_mode_cm-1": "132i", "enthalpy_over_the_free_reactants_at_298_K_kJ_mol": {"ωB97M-V": 46.8, "PW6B95-D3(BJ)": 51.9, "PBE0-D3(BJ)": 42.4, "r²SCAN-D4": 42.8, "range": "9.5 kJ/mol, 21% of their mean size", "signs": "agree"}, "of_which_zero_point_kJ_mol": 0.4, "entropy_at_298_K_J_mol_K": -176.7, "parting": ["Si–H 1.57 Å, order 0.73"], "forming": ["Ir–Si 2.58 Å, order 0.44", "Ir–H 1.91 Å, order 0.21"], "charge_on_the_first_reactants_atoms_e": 0.06, "structure_Å": "Ir 0.00 0.00 0.00; C 0.59 0.10 -1.76; O 0.92 0.13 -2.85; C -0.09 1.86 0.07; O -0.13 3.00 0.14; O 0.60 -0.13 2.11; C 0.75 -1.20 2.73; C 0.59 -2.52 2.25; H 0.74 -3.34 2.95; C 0.34 -2.83 0.92; O 0.14 -2.06 -0.07; C 0.28 -4.31 0.49; F 1.24 -4.56 -0.41; F -0.91 -4.58 -0.07; F 0.45 -5.15 1.53; C 1.17 -1.00 4.21; F 2.31 -0.29 4.26; F 1.36 -2.15 4.86; F 0.22 -0.31 4.85; Cl -4.04 -1.36 0.78; Si -2.53 -0.42 -0.27; H -2.33 -1.29 -1.44; H -1.60 -0.31 0.99; Cl -3.24 1.41 -0.82"}]}], "rates": {"°C": [100, 200, 300, 400], "log10_rate_constant_cm3_per_molecule_and_s": {"ωB97M-V": [-22.3, -20.9, -19.9, -19.2], "PW6B95-D3(BJ)": [-23.0, -21.4, -20.4, -19.6], "PBE0-D3(BJ)": [-21.7, -20.4, -19.5, -18.9], "r²SCAN-D4": [-21.8, -20.4, -19.5, -18.9], "range": [1.3, 1.0, 0.9, 0.7]}, "ωB97M-V_log10_chance_per_collision": [-12.7, -11.3, -10.4, -9.7], "ωB97M-V_limited_at_300_°C_by": "a saddle", "ωB97M-V_tunnelling_factor_at_the_highest_saddle": [1.0, 1.0, 1.0, 1.0]}, "doubts": ["A single product has to lose its energy in collisions, so at a reactor's low pressure the rate can be far lower, or the product may fall apart in another way."], "run_times": ["search over shapes, conformers and spins, with the learned potential OrbMol-v2, 3 runs (5 to 24 atoms): 13 to 286 s each on 4 vCPUs (AMD EPYC, Intel Xeon).", "ωB97X-D3(BJ) relaxations and vibrations, and single points in four functionals, in PySCF, 2 runs (19 to 24 atoms): 2,594 to 15,712 s each on 32 vCPUs (AMD EPYC, Intel Xeon).", "ωB97X-D3(BJ) relaxations and vibrations, and single points in four functionals, in PySCF (5 atoms): 66 s on 4 vCPUs (AMD EPYC).", "search for a reaction's path, with the learned potential OrbMol-v2, 2 runs (24 atoms): 1,516 to 1,715 s each on 16 vCPUs (AMD EPYC).", "ωB97X-D3(BJ) saddle search and vibrations, and single points in four functionals, in PySCF (24 atoms): 10,149 s on 32 vCPUs (AMD EPYC)."]}